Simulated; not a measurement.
{"formula": "AgSeO4", "space_group": "Pnma", "property": "Bader charges", "method": {"name": "r²SCAN, with Bader's analysis of the density", "program": "our DFT code", "known_error": "In our tests on over 100 crystals, our DFT code's and VASP's mean charges of an element differed by 0.01 e in the median, and by about 0.3 e at most, in perchlorates, where our DFT code's match a calculation with all the electrons."}, "notes": ["Sites are numbered by element in the order of the structure's list, and are given only where an element's atoms differ by 0.05 e or more.", "A Bader charge is not an oxidation state: in a salt it's usually smaller, and in an alloy it also counts how the atoms share the space.", "Our own script averages the atoms' charges, and gives any maximum of the density on a bond between two like atoms of a non-metal or metalloid to those atoms.", "The remaining notes are on the crystal's structure and ground state.", "r²SCAN can choose the wrong magnetic order, or give one to a crystal that really has none."], "caution": "The crystal's structure or ground state is in some doubt; see the notes after the results.", "values": {"mean_charges_e": {"Ag": 1.18, "Se": 2.93, "O": -1.03}, "charges_of_unlike_sites_e": {"O1": -1.05, "O2": -1.0, "O3": -1.02}, "mean_basin_volumes_Å3": {"Ag": 15.7, "Se": 8.6, "O": 15.6}}, "structure": {"cell": {"a": 9.139, "b": 7.383, "c": 5.261}, "sites": [["Ag", "4a", 0, 0, 0], ["Se", "4c", 0.1892, 0.25, 0.4499], ["O", "4c", 0.1296, 0.25, 0.7395], ["O", "4c", 0.3762, 0.25, 0.4394], ["O", "8d", 0.1454, 0.0603, 0.3023]], "relaxed_in": "r²SCAN", "starting_structure": "a guess, made by putting other elements into another crystal's structure, and relaxing or resizing it with learned potentials"}, "ground_state": {"method": "r²SCAN", "program": "our DFT code", "energy_above_hull_meV_per_atom": 20, "magnetic_order": "antiferromagnetic"}, "notes_on_the_results": {"notes": ["The basins leave out 2% of the cell, where the density is under 0.001 electrons per bohr³.", "The remaining notes are on the crystal's structure and ground state.", "Learned potentials relaxed some other structures of this formula and put them higher, and DFT didn't calculate them, so one may still be lower.", "Without a U, the gap in r²SCAN of a compound with moments on an open d shell can be several times too narrow."]}, "run_times": {"this_property": ["Our DFT code, r²SCAN single point with Bader charges (24 atoms, 128 k-points, spin-polarised): 59 s on 16 vCPUs (Intel Xeon)."]}}